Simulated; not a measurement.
{"material": "I4₁/a BaMoO₄(001) on Fd-3m Ge(100)", "family": "junctions of semiconductors and insulators", "design": {"substrate": "Ge", "film": "BaMoO4", "fit": 1}, "method": "One abrupt interface between two stoichiometric slabs in vacuum, at 0 K, with the film strained to the substrate. Each crystal was relaxed beforehand in r²SCAN+rVV10 in VASP. The learned potential PET-MAD ranked its faces and endings, and with D3 chose the arrangement, and but for a ferromagnet set the film's thinning and inner displacements and each slab's far face, which DFT holds as they are. r²SCAN+rVV10 in our DFT code (PAW, 480 eV, dipole correction) relaxed up to 6 Å on each side of the interface, and the same atoms of each slab alone, for up to three pairs of endings. The values are those of the pair with the highest work of separation less what its two cuts cost in the potential. Band edges are those of the unstrained bulk crystals in HSE06, plus any spin–orbit shift from r²SCAN in VASP, lined up by the atoms' potentials in each slab's middle, and followed to the interface along any field there.", "check_against_measurements": {"summary": "The valence offsets were compared with published measurements on 103 pairs, whatever face was measured, and the conduction offsets on 40, many of them derived from measured gaps. They were 0.91 and 0.93 eV off (root mean square). Half of the valence offsets were within 0.38 eV, but 19 missed by over 1 eV, and the worst by 3.9 eV. Sorted afterwards, those with a face that is said to be made neutral by a partly filled plane, or with a warning of a field, did no better than predicting no change, and those with a gap of over 6 eV were about 1.2 eV off. The work and the dipole are unchecked. About a fifth of the library was added after this comparison: most of its magnets, ordered alloys and semimetals, every crystal of over 24 atoms, and those with Pr, Nd or a noble gas.", "properties": {"valence offset": {"bar": "missed, with a mean error in a change of 0.92 eV, against a bar of 0.35 and 1.76 for predicting no change", "least_change_taken_as_resolved": "0.95 eV"}, "conduction offset": {"bar": "missed, with a mean error in a change of 0.70 eV, against a bar of 0.35 and 1.42 for predicting no change", "least_change_taken_as_resolved": "0.95 eV"}}}, "known_limit": "Our DFT code often warns that a k-mesh, which is shifted off Γ, lacks the crystal's symmetry. For 107 bulk crystals with that warning, the HSE06 gaps were within 0.1 eV of VASP's. Its effect on the slabs is untested. A slab of diamond, Si, Ge or a Si–Ge alloy has its far face, away from the interface, capped with hydrogen, which the counts of atoms include.", "warnings": ["Nothing tests whether the two crystals would react, or whether this interface could be grown. Other faces, endings or oxygen contents can give very different values."], "substrate": {"formula": "Ge", "space_group": "Fd-3m", "lattice_lengths_A": [5.658, 5.658, 5.658], "face": "(100)", "cells_in_the_ending": 1, "outer_planes_before_relaxing": "Ge, Ge at 1.4 Å, Ge at 2.8 Å", "hse06_gap_eV": 0.67, "spin_orbit_coupling_included": true, "bare_ionisation_energy_eV": 4.52, "bare_electron_affinity_eV": 3.85}, "film": {"formula": "BaMoO4", "space_group": "I4_1/a", "lattice_lengths_A": [5.588, 5.588, 12.626], "face": "(001)", "cells_in_the_ending": 1, "outer_planes_before_relaxing": "O₂, BaMo at 1.0 Å, O₂ at 2.0 Å", "hse06_gap_eV": 5.52, "spin_orbit_coupling_included": true, "bare_ionisation_energy_eV": 8.0, "bare_electron_affinity_eV": 2.48}, "fit": "1 cell of BaMoO₄(001) on 2 of Ge(100), with [010] along [001], in 32.0 Å² and 72 atoms; the film is strained by +1.2% and +1.2% in the plane and −1.9% along its normal", "values": {"valence_offset_eV": -4.82, "conduction_offset_eV": 0.03, "work_of_separation_J_per_m2": 0.67, "shortest_distance_across_A": 1.99, "interface_dipole_eV": -1.34, "alignment": "between types I and II, as the two conduction edges are nearly level"}, "standard_errors": {}, "definitions": {"valence_offset_eV": "The film's valence edge less the substrate's.", "conduction_offset_eV": "The film's conduction edge less the substrate's.", "work_of_separation_J_per_m2": "The energy to part the interface into two relaxed slabs, with the film still strained.", "shortest_distance_across_A": "The shortest distance between an atom of the substrate and one of the film.", "interface_dipole_eV": "How far joining raises the film's levels against the substrate's, from where a common vacuum level puts them."}, "search": ["the learned potential PET-MAD, with D3's dispersion, relaxed 32 placings, and has a work of separation of 0.72 J/m² for this one", "Ge ends, before relaxing and in one cell of its face, in Ge, Ge at 1.4 Å, Ge at 2.8 Å", "BaMoO₄ ends, before relaxing and in one cell of its face, in O₂, BaMo at 1.0 Å, O₂ at 2.0 Å"], "other_endings": [], "bonding": "shortest distance across 1.99 Å (O–Ge, the film's atom first); contacts within 1.17 times their covalent radii and 0.7 Å of both atoms' shortest: O–Ge 3.1 per nm² at 1.99 Å, Ba–Ge 3.1 per nm² at 3.36 Å", "structure": {"cell_A": [[4.001, 4.001, 0.0], [-4.001, 4.001, 0.0], [0.0, 0.0, 56.0]], "symbols": "Ge Ge Ge Ge Ge Ge Ge Ge Ge Ge Ge Ge Ge Ge Ge Ge H H Ge Ge Ge Ge Ge Ge Ge Ge Ge Ge Ge Ge Ge Ge Ge Ge H H O O Ba Mo O O O O Ba Mo O O O O Ba Mo O O O O Ba Mo O O O O Ba Mo O O O O Ba Mo O O", "substrate_atoms": 36, "positions_from_the_learned_potential_A": [[0.01, 2.01, 8.28], [0.0, 0.01, 9.66], [-2.0, 4.01, 11.07], [2.0, 2.0, 12.49], [-0.0, 2.0, 13.9], [-0.0, 4.0, 15.32], [2.0, 4.0, 16.73], [-2.0, 6.0, 18.15], [0.0, 2.0, 19.56], [0.0, 0.0, 20.98], [-2.0, 4.0, 22.39], [-2.0, 6.0, 23.81], [-0.0, 1.99, 25.17], [-0.01, 0.08, 26.65], [-2.01, 4.06, 28.09], [-1.4, 5.96, 29.59], [1.19, 2.02, 7.34], [-1.19, 2.01, 7.34], [0.01, 6.01, 8.28], [0.0, 4.01, 9.66], [2.0, 4.01, 11.07], [-2.0, 2.0, 12.49], [-0.0, 6.0, 13.9], [-0.0, 8.0, 15.32], [-2.0, 4.0, 16.73], [-2.0, 2.0, 18.15], [0.0, 6.0, 19.56], [-0.0, 4.0, 20.98], [2.0, 4.0, 22.39], [2.0, 6.0, 23.81], [0.0, 6.0, 25.28], [-0.01, 3.9, 26.65], [1.99, 3.89, 28.1], [1.11, 5.98, 29.17], [1.19, 6.02, 7.34], [-1.19, 6.01, 7.34], [-1.29, 2.66, 48.66], [3.29, 3.83, 48.66], [-1.0, 5.25, 47.73], [-1.0, 1.25, 47.67], [0.5, 1.6, 46.74], [1.5, 4.9, 46.74], [-0.43, 6.87, 45.62], [-1.57, 3.64, 45.62], [1.0, 3.25, 44.64], [-3.0, 3.25, 44.64], [1.37, 5.83, 43.65], [0.63, 0.68, 43.65], [2.63, 2.68, 42.53], [-0.63, 3.83, 42.53], [-1.0, 1.25, 41.54], [-1.0, 5.25, 41.54], [0.43, 5.62, 40.55], [-2.43, 4.88, 40.55], [-0.43, 2.88, 39.44], [2.43, 3.62, 39.44], [-3.0, 3.25, 38.45], [1.0, 3.25, 38.45], [1.37, 1.82, 37.46], [0.63, 4.68, 37.46], [-1.37, 2.68, 36.34], [3.37, 3.83, 36.34], [-1.0, 5.25, 35.43], [-0.99, 1.26, 35.36], [0.43, 1.65, 34.36], [1.62, 4.88, 34.32], [-0.43, 6.7, 33.21], [-1.59, 3.73, 33.2], [0.99, 3.29, 32.26], [-3.05, 3.31, 32.29], [1.51, 6.01, 31.09], [0.37, 0.7, 31.44]], "relaxed_positions_A": [[0.01, 2.01, 8.28], [0.0, 0.01, 9.66], [-2.0, 4.01, 11.07], [2.0, 2.0, 12.49], [0.0, 2.0, 13.9], [0.0, 4.0, 15.32], [2.0, 4.0, 16.73], [-2.0, 6.0, 18.15], [0.0, 2.0, 19.56], [0.0, 0.0, 20.98], [-2.0, 4.0, 22.39], [-2.0, 6.0, 23.81], [-0.0, 2.0, 25.16], [-0.0, 0.08, 26.64], [-1.99, 4.07, 28.07], [-1.34, 5.95, 29.57], [1.19, 2.02, 7.34], [-1.19, 2.01, 7.34], [0.01, 6.01, 8.28], [0.0, 4.01, 9.66], [2.0, 4.01, 11.07], [-2.0, 2.0, 12.49], [0.0, 6.0, 13.9], [0.0, 8.0, 15.32], [-2.0, 4.0, 16.73], [-2.0, 2.0, 18.15], [0.0, 6.0, 19.56], [0.0, 4.0, 20.98], [2.0, 4.0, 22.39], [2.0, 6.0, 23.81], [0.0, 6.0, 25.28], [0.0, 3.91, 26.64], [2.02, 3.88, 28.09], [1.16, 5.98, 29.13], [1.19, 6.02, 7.34], [-1.19, 6.01, 7.34], [-1.34, 2.68, 48.6], [3.25, 3.85, 48.6], [-1.04, 5.27, 47.67], [-1.04, 1.27, 47.61], [0.46, 1.62, 46.68], [1.46, 4.92, 46.68], [-0.47, 6.89, 45.56], [-1.61, 3.66, 45.55], [0.96, 3.27, 44.58], [-3.04, 3.27, 44.58], [1.33, 5.85, 43.59], [0.59, 0.7, 43.59], [2.59, 2.7, 42.47], [-0.67, 3.84, 42.47], [-1.04, 1.27, 41.48], [-1.04, 5.27, 41.48], [0.38, 5.64, 40.49], [-2.47, 4.9, 40.49], [-0.47, 2.9, 39.37], [2.38, 3.64, 39.38], [-3.04, 3.27, 38.38], [0.96, 3.27, 38.39], [1.33, 1.84, 37.39], [0.59, 4.7, 37.4], [-1.41, 2.7, 36.28], [3.33, 3.84, 36.28], [-1.04, 5.26, 35.3], [-1.03, 1.27, 35.29], [0.38, 1.68, 34.3], [1.57, 4.88, 34.26], [-0.47, 6.75, 33.19], [-1.64, 3.74, 33.18], [0.94, 3.31, 32.11], [-3.08, 3.32, 32.23], [1.52, 6.04, 31.08], [0.36, 0.72, 31.39]], "largest_force_eV_per_A": 0.031}, "run_times": ["structure search with the learned potential PET-MAD and D3 (72 atoms): 250 s on 16 vCPUs (AMD EPYC).", "r²SCAN+rVV10 potentials and edges of a bulk crystal in our DFT code, 2 runs (2 to 12 atoms): 3 to 6 s each on 16 vCPUs (AMD EPYC).", "HSE06 band edges of a bulk crystal in our DFT code, 2 runs (2 to 12 atoms): 4 to 9 s each on 16 vCPUs (AMD EPYC).", "r²SCAN+rVV10 relaxation of a slab in our DFT code, 3 runs (36 to 72 atoms): 18 to 229 s each on 16 vCPUs (AMD EPYC).", "r²SCAN+rVV10 single point of a slab in our DFT code, 3 runs (36 to 72 atoms): 16 to 75 s each on 16 vCPUs (AMD EPYC, Intel Xeon)."]}